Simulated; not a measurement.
{"formula": "Ba2Sr3Sb4", "space_group": "P2_1/c", "property": "effective masses", "method": {"name": "r²SCAN+rVV10 without spin–orbit coupling or phonons, as the bare bands' conductivity masses, averaged over each edge's carriers at 300 K", "program": "The DFT code and BoltzTraP2 26.3.1", "known_error": "In our tests against HSE06 with spin–orbit coupling, r²SCAN's mean masses were 8% off for the electrons of 12 semiconductors and 13% off for the holes of nine, which were mostly too light."}, "notes": ["A carrier's mass is the harmonic mean over directions.", "The distance to the next band is the least at one k-point, among the states within 0.1 eV of the edge.", "Spin–orbit coupling on its heavy atoms can change the masses markedly.", "Coordinates of k are in the reciprocal axes of the conventional cell.", "The remaining notes are on the crystal's structure and ground state.", "Without spin–orbit coupling, a narrow gap in r²SCAN+rVV10 of a compound of Sb, Te, Hg or Tl can be too wide as well as too narrow."], "values": {"electron_mass_mₑ": 0.86, "electron_masses_by_direction_mₑ": {"along b": 0.52, "at 5° from c": 0.73, "at 5° from the normal to the bc plane": 5.8}, "electron_density_of_states_mass_mₑ": 3.6, "effective_density_of_conduction_states_at_300_K_per_cm3": 1.7e+20, "conduction_bottom_at": "near k = (0.05, 0.43, −0.03)", "distance_to_the_next_conduction_band_eV": 0.0, "hole_mass_mₑ": 0.99, "hole_masses_by_direction_mₑ": {"at 19° from a": 0.57, "at 19° from the normal to the ab plane": 1.4, "along b": 1.9}, "hole_density_of_states_mass_mₑ": 1.5, "effective_density_of_valence_states_at_300_K_per_cm3": 4.7e+19, "valence_top_at": "near k = (0, 0, 0.39)", "distance_to_the_next_valence_band_eV": 0.0}, "structure": {"cell": {"a": 9.361, "b": 8.828, "c": 8.778, "beta": 113.43}, "sites": [["Ba", "4e", 0.311, 0.182, 0.4521], ["Sr", "2a", 0, 0, 0], ["Sr", "4e", 0.2797, 0.6534, 0.2858], ["Sb", "4e", 0.0021, 0.1171, 0.6171], ["Sb", "4e", 0.3999, 0.5369, 0.6772]], "relaxed_in": "r²SCAN+rVV10", "starting_structure": "a guess, made by putting other elements into another crystal's structure, and relaxing or resizing it with learned potentials"}, "ground_state": {"method": "r²SCAN+rVV10", "program": "dft", "energy_above_hull_meV_per_atom": 0, "magnetic_order": "none"}, "run_times": {"this_property": ["r²SCAN+rVV10 single point with band energies, 7 runs (18 atoms, 36 k-points): from 12 s (bands at 2 k-points) to 80 s (bands at 320 k-points) on 16 vCPUs (AMD EPYC), summing to 5.5 min.", "BoltzTraP2, band interpolation and Boltzmann transport (18 atoms, 6 bands, 742 irreducible k-points): 12 s on 4 vCPUs (AMD EPYC).", "Together these used 89 vCPU-minutes."]}}